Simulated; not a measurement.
{"title": "Ordered monolayers of R–PO(OH)₂ (R = 11-hydroxyundecyl) on bare RuAl(110)", "method": "Plane-wave PAW DFT in VASP 6.6.1, at 0 K with no vibrations. rev-vdW-DF2 relaxed the structures, and r²SCAN+rVV10, optB88-vdW and BEEF-vdW are single points on those. The three vdW-DFs use VASP's recommended PAW datasets at 500 eV, and r²SCAN+rVV10 harder ones at 600 eV. The single points have real-space projectors, a dipole correction and on a metal a finer mesh of k-points than the relaxations. Smearing is Gaussian, of 0.15 eV on a metal and otherwise 0.03, and energies are extrapolated to none. At each density, rigid molecules with extended chains were packed from random starts, the learned potential PET-MAD-S with D3 relaxed and varied the best of those, and DFT relaxed the lowest few. The free molecule is the lowest of up to four conformers, with its chain extended. A second search on the potential began from the lowest arrangements of the heads and their protons that it had found with ethyl tails.", "known_errors": "This kind of calculation missed our marks against measured monolayers, each of which was compared at its measured density, or else at the one with the lowest energy per molecule. For 33 layers the change of work function was off by 0.5 to 0.6 eV (69 to 87%, by the functional), mostly too negative, which is about as poor as guessing one value. Only 8 of those were measured from a clean face, and there rev-vdW-DF2 was off by 0.4 eV (56%). The tilts of 22 were off by 23° (109%), mostly too large. The thicknesses of 13 were off by 18%, and the densities of 18 by 19%, both mostly too small. The energies are unchecked. A second, harder search of 55 random layers found a packing over 0.1 eV lower for 3 of them, by up to 0.3 eV (16%). It moved their changes of work function, which depend strongly on the packing, by about 0.14 eV (12%) on average, and by up to 1.6 eV. Finer k-points moved 16 layers' energies by at most 0.02 eV (0.3% on average). The layer is a perfect crystal with at most three molecules in its cell, on a flat face. So small a cell can space the heads unevenly, which overstates a layer's crowding. A real layer has disordered chains, domains and pinholes, and may rebuild the face, as thiolates do on Cu, Ag and Au by binding adatoms. The search started from the stated form of the head, with acidic protons free to move, so another form may be lower. No barrier to forming the layer, or to its falling apart, was calculated. The energies leave out the entropy that a gas loses on binding, and any solvent, so they don't by themselves say which density forms. ", "face": {"name": "bare RuAl(110)", "made": "The slab was cut from the bulk crystal, with 4 atomic layers. The lowest 2 are held at the bulk's places. It keeps the lattice constants of r²SCAN+rVV10, and was relaxed again in each layer's own cell.", "caveat": "In r²SCAN+rVV10 this slab is slightly lower with weak magnetic moments, which may be an artefact of the functional."}, "molecule": {"formula": "C₁₁H₂₅O₄P", "smiles": "OP(=O)(O)CCCCCCCCCCCO", "R": "11-hydroxyundecyl"}, "equation": "R–PO(OH)₂ → RPO₃H* + ½ H₂", "notation": "* marks what is on the face, and a negative energy is downhill from the clean face and the gas. A tilt is from the face's normal, and the thickness runs from the clean face's highest atom to each molecule's highest, both other than H, and is averaged over the cell's molecules. The change of work function is that of the vacuum level over the face, against that under the slab.", "layers": [{"molecules_per_nm²": 3.99, "area_per_molecule_Å²": 25.1, "molecules_in_the_cell": 1, "k_points": "7×10", "energy_of_the_equation_per_molecule_eV": {"rev-vdW-DF2": -2.82, "r²SCAN+rVV10": -2.94, "optB88-vdW": -3.35, "BEEF-vdW": -2.18}, "energy_per_area_in_rev-vdW-DF2_eV_per_nm²": -11.3, "change_of_work_function_eV": {"rev-vdW-DF2": -0.83, "r²SCAN+rVV10": -0.83, "optB88-vdW": -0.78, "BEEF-vdW": -0.71}, "work_function_of_the_clean_slab_eV": {"rev-vdW-DF2": 4.95, "r²SCAN+rVV10": 4.8, "optB88-vdW": 4.91, "BEEF-vdW": 4.9}, "tilt_of_each_tail_degrees": [46], "thickness_Å": 13.4, "gauche_bonds_within_the_cell's_tails": 0, "each_molecule's_bonds_to_the_face_Å": ["O–Al 1.91, O–Ru 2.19"], "packings_relaxed_with_the_potential": 240, "DFT's_other_packings_above_it_eV_per_molecule": [0.09, 0.13]}, {"molecules_per_nm²": 3.19, "area_per_molecule_Å²": 31.3, "molecules_in_the_cell": 2, "k_points": "4×8", "energy_of_the_equation_per_molecule_eV": {"rev-vdW-DF2": -2.89, "r²SCAN+rVV10": -3.01, "optB88-vdW": -3.41, "BEEF-vdW": -2.29}, "energy_per_area_in_rev-vdW-DF2_eV_per_nm²": -9.2, "change_of_work_function_eV": {"rev-vdW-DF2": -0.68, "r²SCAN+rVV10": -0.69, "optB88-vdW": -0.65, "BEEF-vdW": -0.57}, "work_function_of_the_clean_slab_eV": {"rev-vdW-DF2": 4.97, "r²SCAN+rVV10": 4.82, "optB88-vdW": 4.92, "BEEF-vdW": 4.91}, "tilt_of_each_tail_degrees": [58, 58], "thickness_Å": 11.2, "gauche_bonds_within_the_cell's_tails": 0, "each_molecule's_bonds_to_the_face_Å": ["O–Al 1.89, O–Al 1.89", "O–Ru 2.22, O–Ru 2.23"], "packings_relaxed_with_the_potential": 236, "DFT's_other_packings_above_it_eV_per_molecule": [0.0, 0.03, 0.1, 0.21, 0.25]}], "between_the_densities": {"molecules_per_nm²_with_the_lowest_energy_per_molecule": {"rev-vdW-DF2": 3.19, "r²SCAN+rVV10": 3.19, "optB88-vdW": 3.19, "BEEF-vdW": 3.19}, "one_density_is_within_0.05_eV_of_the_lowest_in_every_method": true, "energy_of_each_added_molecule_eV": {"from 3.19 to 3.99 per nm²": {"rev-vdW-DF2": -2.5, "r²SCAN+rVV10": -2.7, "optB88-vdW": -3.1, "BEEF-vdW": -1.7}}, "note": "An added molecule's energy is a small difference between two layers, which magnifies their errors several times."}, "structure_of_one_layer": {"molecules_per_nm²": 3.99, "cell_Å": [[5.954, 0.0, 0.0], [0.0, 4.21, 0.0], [0.0, 0.0, 42.0]], "atoms_Å": ["Ru 2.98 2.10 1.00 held", "Al 4.47 0.00 1.00 held", "Ru 2.98 0.00 3.10 held", "Al 4.47 2.10 3.10 held", "Ru 2.96 2.10 5.22", "Al 4.48 -0.00 5.18", "Ru 2.99 -0.01 7.22", "Al 4.48 2.11 7.29", "Ru 0.00 2.10 1.00 held", "Al 1.49 0.00 1.00 held", "Ru 0.00 0.00 3.10 held", "Al 1.49 2.10 3.10 held", "Ru 0.02 2.10 5.23", "Al 1.47 -0.00 5.21", "Ru -0.02 -0.01 7.35", "Al 1.49 2.11 7.49", "O 1.73 6.14 9.38", "P 1.13 4.99 10.25", "O -0.02 4.29 9.54", "O 2.35 4.04 10.62", "C 0.63 5.65 11.85", "C -0.81 6.15 12.01", "C -1.00 6.68 13.44", "C -2.43 7.08 13.79", "C -2.54 7.66 15.21", "C -3.97 8.03 15.60", "C -4.08 8.63 17.01", "C -5.52 8.99 17.39", "C -5.66 9.59 18.79", "C -7.11 9.95 19.11", "C -7.29 10.59 20.48", "O -8.64 11.04 20.70", "H 2.27 3.15 10.12", "H 1.35 6.44 12.10", "H 0.82 4.83 12.57", "H -1.52 5.33 11.80", "H -1.02 6.95 11.27", "H -0.66 5.91 14.15", "H -0.33 7.54 13.59", "H -3.09 6.20 13.71", "H -2.80 7.82 13.06", "H -2.14 6.92 15.93", "H -1.89 8.55 15.29", "H -4.37 8.76 14.87", "H -4.62 7.14 15.53", "H -3.67 7.91 17.75", "H -3.45 9.53 17.08", "H -5.92 9.70 16.64", "H -6.15 8.08 17.31", "H -5.27 8.88 19.54", "H -5.03 10.50 18.86", "H -7.74 9.04 19.06", "H -7.50 10.65 18.35", "H -6.67 11.50 20.57", "H -6.98 9.90 21.28", "H -9.21 10.24 20.76"]}, "run_times": ["rev-vdW-DF2 relaxation of a molecule in VASP, with the learned potential PET-MAD-S choosing the steps, 4 runs (41 atoms): 391 to 635 s each on 32 vCPUs (AMD EPYC).", "single points of a molecule in VASP, in rev-vdW-DF2, optB88-vdW, BEEF-vdW (41 atoms): 490 s on 32 vCPUs (AMD EPYC).", "single points of a molecule in VASP, in r²SCAN+rVV10 (41 atoms): 431 s on 32 vCPUs (AMD EPYC).", "rev-vdW-DF2 relaxation of a molecule in VASP, with the learned potential PET-MAD-S choosing the steps (2 atoms): 160 s on 8 vCPUs (AMD EPYC).", "single points of a molecule in VASP, in rev-vdW-DF2, optB88-vdW, BEEF-vdW (2 atoms): 206 s on 8 vCPUs (AMD EPYC).", "single points of a molecule in VASP, in r²SCAN+rVV10 (2 atoms): 183 s on 8 vCPUs (AMD EPYC).", "search over packings with the learned potential PET-MAD-S and D3, 6 runs (28 to 56 atoms): 119 to 644 s each on 16 vCPUs (AMD EPYC, Intel Xeon).", "rev-vdW-DF2 relaxation in VASP, with the learned potential PET-MAD-S choosing the steps, 9 runs (56 to 120 atoms): 859 to 6,205 s each on 32 vCPUs (AMD EPYC, Intel Xeon).", "rev-vdW-DF2 relaxation in VASP, with the learned potential PET-MAD-S choosing the steps, 6 runs (16 to 40 atoms): 523 to 2,120 s each on 16 vCPUs (AMD EPYC, Intel Xeon).", "single points in VASP, in rev-vdW-DF2, optB88-vdW, BEEF-vdW, 4 runs (56 to 120 atoms): 1,988 to 6,847 s each on 32 vCPUs (AMD EPYC, Intel Xeon).", "single points in VASP, in rev-vdW-DF2, optB88-vdW, BEEF-vdW, 4 runs (16 to 40 atoms): 1,184 to 2,850 s each on 16 vCPUs (AMD EPYC, Intel Xeon).", "single points in VASP, in r²SCAN+rVV10, 4 runs (16 to 120 atoms): 1,364 to 6,987 s each on 32 vCPUs (AMD EPYC).", "single points in VASP, in rev-vdW-DF2, with spin, 2 runs (56 to 120 atoms): 603 to 1,482 s each on 32 vCPUs (AMD EPYC, Intel Xeon).", "search over packings with the learned potential PET-MAD-S and D3, 6 runs (64 to 120 atoms): 296 to 828 s each on 32 vCPUs (AMD EPYC, Intel Xeon)."]}